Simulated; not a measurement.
{"material": "P6₃/mmc AlTi₄N₃(0001) on R-3m MgAl₂Se₄(0001)", "family": "metals on semiconductors and insulators", "design": {"substrate": "MgAl2Se4", "film": "AlTi4N3", "fit": 1}, "method": "One abrupt interface between two stoichiometric slabs in vacuum, at 0 K, with the film strained to the substrate. Each crystal was relaxed beforehand in r²SCAN+rVV10 in VASP. The learned potential PET-MAD ranked its faces and endings, and with D3 chose the arrangement, and but for a ferromagnet set the film's thinning and inner displacements and each slab's far face, which DFT holds as they are. r²SCAN+rVV10 in our DFT code (PAW, 480 eV, dipole correction) relaxed up to 6 Å on each side of the interface, and the same atoms of each slab alone, for up to three pairs of endings. The values are those of the pair with the highest work of separation less what its two cuts cost in the potential. Band edges are those of the unstrained bulk crystals in HSE06, plus any spin–orbit shift from r²SCAN in VASP, lined up by the atoms' potentials in each slab's middle, and followed to the interface along any field there.", "check_against_measurements": {"summary": "The barriers were compared with published measurements on 249 pairs, whatever face was measured and with a pair's two barriers related by its measured gap, and were 0.45 eV off for electrons and 0.53 for holes (root mean square), with the largest misses on wide gaps. Their differences between two substrates under one metal beat predicting none, though for electrons only narrowly without the gaps of over 5 eV, but those between two metals on one substrate didn't: they were 0.44 eV off against 0.38, though 70% of those measured at 0.2 eV or more had the right sign. The works were compared with those of 62 pairs, mostly from liquid drops on ceramics or glass and then raised by 28% (the median by which the solid metals' calculated surface energies exceed their liquids' measured surface tensions), and were 0.76 J/m² too high on average, most of all on nitrides, SiC and diamond, and their differences were worse than predicting none (1.04 against 0.54 J/m²). The dipole is unchecked. Where two metals' barriers were calculated to differ by 0.65 eV or more, the measured difference was typically a third of that, so a ranking of metals is the calculation's, and may not hold in real contacts. The 25 electron barriers that were calculated at 0.6 eV or less, with 1.5 eV or more for holes, were 0.5 eV too low on average. About a fifth of the library was added after this comparison: most of its magnets, ordered alloys and semimetals, every crystal of over 24 atoms, and those with Pr, Nd or a noble gas. Eleven electron barriers with those metals, seven of them Cr's, were then 0.77 eV off, or 0.43 without Cr on BN, which was 2.2 eV too low. Three more were stopped unfinished.", "properties": {"electron barrier": {"bar": "missed, with an error in a change of substrate of 0.63 eV, against a bar of 0.40 and 1.31 for predicting no change", "least_change_taken_as_resolved": "0.65 eV"}, "hole barrier": {"bar": "missed, with an error in a change of substrate of 0.80 eV, against a bar of 0.40 and 1.71 for predicting no change", "least_change_taken_as_resolved": "0.8 eV"}}, "failed": {"a barrier's change between two metals on one substrate": "an error of 0.44 eV, against a bar of 0.40 and 0.38 for predicting no change", "work of separation": "an error in a change of 1.04 J/m², against a bar of 0.45 and 0.54 for predicting no change"}}, "known_limit": "Against measurements of liquid metals on crystals with a gap, this method's works of separation did worse than predicting no change. They are those of ideal, clean faces, and can be many times the measured ones, above all on diamond, SiC and nitrides. Our DFT code often warns that a k-mesh, which is shifted off Γ, lacks the crystal's symmetry. For 107 bulk crystals with that warning, the HSE06 gaps were within 0.1 eV of VASP's. Its effect on the slabs is untested.", "warnings": ["Nothing tests whether the two crystals would react, or whether this interface could be grown. Other faces, endings or oxygen contents can give very different values."], "caution": "Some of these results are doubtful; see the notes after them.", "substrate": {"formula": "MgAl2Se4", "space_group": "R-3m", "lattice_lengths_A": [3.874, 3.874, 38.571], "face": "(0001)", "cells_in_the_ending": 1, "outer_planes_before_relaxing": "Se, Al at 1.1 Å", "hse06_gap_eV": 1.96, "spin_orbit_coupling_included": true, "bare_ionisation_energy_eV": 5.38, "bare_electron_affinity_eV": 3.42}, "film": {"formula": "AlTi4N3", "space_group": "P6_3/mmc", "lattice_lengths_A": [2.978, 2.978, 23.392], "face": "(0001)", "cells_in_the_ending": 1, "outer_planes_before_relaxing": "Ti, N at 1.2 Å, Ti at 2.4 Å", "bare_work_function_eV": 4.91}, "fit": "7 cells of AlTi₄N₃(0001) on 4 of MgAl₂Se₄(0001), with [41-50] along [1-210], in 52.0 Å² and 112 atoms; the film is strained by −1.7% and −1.7% in the plane and +1.2% along its normal", "values": {"electron_barrier_eV": 0.18, "hole_barrier_eV": 1.78, "work_of_separation_J_per_m2": 1.51, "shortest_distance_across_A": 2.47, "interface_dipole_eV": 1.3}, "standard_errors": {}, "definitions": {"electron_barrier_eV": "The substrate's conduction edge less the Fermi level.", "hole_barrier_eV": "The Fermi level less the substrate's valence edge.", "work_of_separation_J_per_m2": "The energy to part the interface into two relaxed slabs, with the film still strained.", "shortest_distance_across_A": "The shortest distance between an atom of the substrate and one of the film.", "interface_dipole_eV": "How far joining raises the film's levels against the substrate's, from where a common vacuum level puts them."}, "search": ["the learned potential PET-MAD, with D3's dispersion, relaxed 32 placings of 2 pairs of endings, and has a work of separation of 2.02 J/m² for this one", "MgAl₂Se₄ ends, before relaxing and in one cell of its face, in Se, Al at 1.1 Å", "AlTi₄N₃ ends, before relaxing and in one cell of its face, in Ti, N at 1.2 Å, Ti at 2.4 Å"], "other_endings": [], "bonding": "shortest distance across 2.47 Å (Ti–Se, the film's atom first); contacts within 1.17 times their covalent radii and 0.7 Å of both atoms' shortest: Ti–Se 21.2 per nm² at 2.47–3.07 Å, Ti–Al 11.5 per nm² at 2.82–3.17 Å", "structure": {"cell_A": [[7.748, 0.0, 0.0], [-3.874, 6.71, 0.0], [0.0, 0.0, 48.0]], "symbols": "Se Al Se Mg Se Al Se Se Al Se Mg Se Al Se Se Al Se Mg Se Al Se Se Al Se Mg Se Al Se Se Al Se Mg Se Al Se Se Al Se Mg Se Al Se Se Al Se Mg Se Al Se Se Al Se Mg Se Al Se Al Ti N Ti N Ti N Ti Al Ti N Ti N Ti N Ti Al Ti N Ti N Ti N Ti Al Ti N Ti N Ti N Ti Al Ti N Ti N Ti N Ti Al Ti N Ti N Ti N Ti Al Ti N Ti N Ti N Ti", "substrate_atoms": 56, "positions_from_the_learned_potential_A": [[1.94, 1.1, 7.19], [0.0, 2.22, 8.25], [0.0, 2.24, 10.54], [1.94, 1.12, 11.97], [1.94, 3.36, 13.4], [-0.0, 0.0, 15.69], [1.94, 1.12, 16.74], [1.94, 3.36, 20.06], [1.94, 1.12, 21.11], [1.94, 1.12, 23.4], [0.0, 0.0, 24.83], [0.13, 2.3, 26.67], [-0.36, 1.34, 29.06], [3.23, 5.04, 29.31], [0.0, 4.46, 7.19], [-1.93, 5.58, 8.25], [-1.94, 5.59, 10.54], [0.0, 4.47, 11.97], [-0.0, 6.71, 13.4], [-1.94, 3.36, 15.69], [0.0, 4.47, 16.74], [-0.0, 6.71, 20.06], [0.0, 4.47, 21.11], [0.0, 4.47, 23.4], [-1.94, 3.36, 24.83], [-2.01, 5.66, 26.44], [-2.11, 5.74, 28.87], [5.56, 3.05, 29.42], [5.81, 1.1, 7.19], [3.88, 2.22, 8.25], [3.88, 2.24, 10.54], [5.81, 1.12, 11.97], [5.81, 3.36, 13.4], [3.87, 0.0, 15.69], [5.81, 1.12, 16.74], [5.81, 3.36, 20.06], [5.81, 1.12, 21.11], [5.81, 1.12, 23.4], [3.87, -0.0, 24.83], [3.96, 2.27, 26.4], [5.05, 0.63, 28.03], [0.28, 5.22, 29.01], [3.88, 4.46, 7.19], [1.94, 5.58, 8.25], [1.94, 5.59, 10.54], [3.87, 4.47, 11.97], [3.87, 6.71, 13.4], [1.94, 3.36, 15.69], [3.87, 4.47, 16.74], [3.87, 6.71, 20.06], [3.87, 4.47, 21.11], [3.87, 4.47, 23.4], [1.94, 3.36, 24.83], [1.96, 5.63, 26.24], [1.97, 3.57, 27.67], [2.53, 1.71, 29.31], [4.13, 6.2, 40.81], [1.36, 0.77, 38.57], [-1.96, 5.88, 37.4], [4.12, 6.2, 36.19], [1.36, 0.77, 34.94], [-1.98, 5.9, 33.67], [4.1, 6.2, 32.44], [1.31, 0.76, 31.27], [1.36, 5.24, 40.81], [2.46, 6.52, 38.57], [3.02, 4.92, 37.4], [1.35, 5.24, 36.19], [2.46, 6.51, 34.93], [3.0, 4.91, 33.64], [1.36, 5.24, 32.41], [2.46, 6.52, 31.22], [3.58, 3.33, 40.81], [4.68, 4.6, 38.57], [5.23, 3.01, 37.4], [3.57, 3.32, 36.19], [4.67, 4.61, 34.93], [5.22, 3.01, 33.68], [3.55, 3.32, 32.42], [4.7, 4.6, 31.3], [-1.4, 4.28, 40.81], [-0.3, 5.56, 38.57], [0.25, 3.97, 37.4], [-1.41, 4.28, 36.19], [-0.3, 5.56, 34.93], [0.27, 3.97, 33.67], [-1.41, 4.29, 32.49], [-0.35, 5.58, 31.35], [0.81, 2.37, 40.81], [1.91, 3.65, 38.57], [2.46, 2.05, 37.4], [0.8, 2.37, 36.19], [1.91, 3.64, 34.93], [2.47, 2.05, 33.66], [0.83, 2.36, 32.48], [1.92, 3.64, 31.18], [3.02, 0.45, 40.81], [4.13, 1.73, 38.57], [4.68, 0.13, 37.4], [3.01, 0.45, 36.19], [4.13, 1.72, 34.93], [4.68, 0.13, 33.65], [3.01, 0.46, 32.46], [4.14, 1.75, 31.27], [5.79, 1.41, 40.81], [-0.86, 2.69, 38.57], [-0.3, 1.09, 37.4], [5.78, 1.41, 36.19], [-0.86, 2.69, 34.93], [-0.3, 1.07, 33.68], [5.79, 1.41, 32.47], [-0.84, 2.66, 31.41]], "relaxed_positions_A": [[1.94, 1.1, 7.19], [0.0, 2.22, 8.25], [0.0, 2.24, 10.54], [1.94, 1.12, 11.97], [1.94, 3.36, 13.4], [0.0, 0.0, 15.69], [1.94, 1.12, 16.74], [1.94, 3.36, 20.06], [1.94, 1.12, 21.11], [1.94, 1.12, 23.4], [0.0, 0.0, 24.83], [0.14, 2.29, 26.67], [-0.63, 1.31, 28.98], [3.32, 5.28, 29.27], [0.0, 4.46, 7.19], [-1.93, 5.58, 8.25], [-1.94, 5.59, 10.54], [0.0, 4.47, 11.97], [0.0, 6.71, 13.4], [-1.94, 3.36, 15.69], [0.0, 4.47, 16.74], [0.0, 6.71, 20.06], [0.0, 4.47, 21.11], [0.0, 4.47, 23.4], [-1.94, 3.36, 24.83], [-1.97, 5.63, 26.42], [-2.01, 5.58, 28.87], [5.44, 3.06, 29.47], [5.81, 1.1, 7.19], [3.88, 2.22, 8.25], [3.88, 2.24, 10.54], [5.81, 1.12, 11.97], [5.81, 3.36, 13.4], [3.87, 0.0, 15.69], [5.81, 1.12, 16.74], [5.81, 3.36, 20.06], [5.81, 1.12, 21.11], [5.81, 1.12, 23.4], [3.87, 0.0, 24.83], [3.92, 2.31, 26.35], [4.85, 0.56, 28.0], [0.34, 5.04, 29.06], [3.88, 4.46, 7.19], [1.94, 5.58, 8.25], [1.94, 5.59, 10.54], [3.87, 4.47, 11.97], [3.87, 6.71, 13.4], [1.94, 3.36, 15.69], [3.87, 4.47, 16.74], [3.87, 6.71, 20.06], [3.87, 4.47, 21.11], [3.87, 4.47, 23.4], [1.94, 3.36, 24.83], [1.97, 5.62, 26.22], [2.03, 3.56, 27.73], [2.51, 1.55, 29.26], [4.11, 6.19, 40.89], [1.34, 0.76, 38.65], [-1.99, 5.87, 37.48], [4.1, 6.19, 36.27], [1.34, 0.76, 35.01], [-2.0, 5.86, 33.75], [4.09, 6.2, 32.52], [1.33, 0.78, 31.34], [1.34, 5.23, 40.89], [2.44, 6.51, 38.65], [2.99, 4.91, 37.48], [1.33, 5.23, 36.27], [2.44, 6.5, 35.01], [2.98, 4.91, 33.73], [1.33, 5.22, 32.51], [2.44, 6.48, 31.39], [3.55, 3.31, 40.89], [4.66, 4.59, 38.65], [5.21, 3.0, 37.48], [3.55, 3.31, 36.27], [4.65, 4.59, 35.02], [5.2, 3.01, 33.75], [3.53, 3.31, 32.5], [4.69, 4.6, 31.39], [-1.43, 4.27, 40.89], [-0.33, 5.55, 38.65], [0.23, 3.95, 37.48], [-1.44, 4.27, 36.27], [-0.33, 5.55, 35.01], [0.24, 3.96, 33.74], [-1.42, 4.28, 32.55], [-0.35, 5.55, 31.43], [0.79, 2.36, 40.89], [1.89, 3.63, 38.65], [2.44, 2.04, 37.48], [0.78, 2.35, 36.27], [1.89, 3.63, 35.02], [2.45, 2.03, 33.73], [0.8, 2.36, 32.54], [1.87, 3.62, 31.31], [3.0, 0.44, 40.89], [4.1, 1.72, 38.65], [4.65, 0.12, 37.48], [2.99, 0.44, 36.27], [4.1, 1.71, 35.02], [4.66, 0.13, 33.74], [2.98, 0.44, 32.52], [4.11, 1.75, 31.35], [5.77, 1.4, 40.89], [-0.88, 2.68, 38.65], [-0.33, 1.08, 37.48], [5.76, 1.4, 36.27], [-0.88, 2.68, 35.02], [-0.32, 1.07, 33.75], [5.76, 1.39, 32.54], [-0.9, 2.64, 31.45]], "largest_force_eV_per_A": 0.075}, "notes_on_the_results": {"warnings": ["The interface has rearranged, moving an atom of Al in MgAl₂Se₄ by 2.2 Å. The work includes that, and another search could end elsewhere."]}, "run_times": ["structure search with the learned potential PET-MAD and D3 (112 atoms): 248 s on 16 vCPUs (AMD EPYC).", "r²SCAN+rVV10 potentials and edges of a bulk crystal in our DFT code (7 atoms): 10 s on 16 vCPUs (AMD EPYC).", "HSE06 band edges of a bulk crystal in our DFT code (7 atoms): 10 s on 16 vCPUs (AMD EPYC).", "r²SCAN+rVV10 relaxation of a slab in our DFT code, 3 runs (56 to 112 atoms): 84 to 989 s each on 16 vCPUs (AMD EPYC).", "r²SCAN+rVV10 single point of a slab in our DFT code, 3 runs (56 to 112 atoms): 66 to 358 s each on 16 vCPUs (AMD EPYC)."]}